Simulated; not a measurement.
{"formula": "RbAlP2O7", "space_group": "P-1", "property": "orbital make-up of the electronic states", "method": {"name": "r²SCAN, with Löwdin's projections of the states", "program": "our DFT code", "known_error": "In our tests on 61 crystals, our DFT code and VASP agreed within 0.05 eV on a centre and 1 point on a share nine times in ten, but another choice of orbitals often changes a share by 10 to 60% of itself, and typically moves a centre by 0.1 eV, or by 0.3 for an early metal's d and 0.7 for a metal's p."}, "notes": ["Our DFT code projects the states on free atoms' orbitals, made orthogonal by Löwdin's method, and our own script averages over energy, so counts and shares are approximate.", "A shell's centre is the mean energy of the middle 80% of its filled states, over all its element's atoms, and its marks are the means around their 10% and 90% points. Its count includes its share of the bonds, so a formally empty shell has one too.", "What a shell has below the lowest energy that is counted, as in the 2s bands of N, O and F, is left out, so its count can be short.", "Energies are from the valence-band top, and states are counted down to −12 eV, or −17 for Rb 4p. A shell may have gaps between its marks, so its centre is a mean and needn't be a level. Weight in a distant band can pull a mark far out, and the centre too.", "The shares of the highest filled and the lowest empty state are means over any states that are degenerate with them. Those within 0.3 eV can differ, since a flatter band nearby can outweigh that state.", "These states are calculated without spin–orbit coupling, which would split Rb 4p.", "The remaining notes are on the crystal's structure and ground state.", "The gap in r²SCAN is typically 20 to 30% too narrow, by our tests."], "caution": "Some of these results are doubtful; see the notes after them.", "values": {"filled_shells": {"Rb 4p": {"electrons_per_atom": 6.0, "centre_eV": -8.5, "lower_mark_eV": -8.8, "upper_mark_eV": -7.9}, "Al 3p": {"electrons_per_atom": 0.8, "centre_eV": -5.66, "lower_mark_eV": -8.2, "upper_mark_eV": -2.7}, "P 3p": {"electrons_per_atom": 1.1, "centre_eV": -5.47, "lower_mark_eV": -8.6, "upper_mark_eV": -2.3}, "O 2p": {"electrons_per_atom": 5.1, "centre_eV": -2.98, "lower_mark_eV": -7.1, "upper_mark_eV": -0.6}}, "shares_within_0.3_eV_of_the_valence_band_top_percent": {"O 2p": 98, "the rest": 1}, "shares_within_0.3_eV_of_the_conduction_band_bottom_percent": {"O 2p": 2, "Al 3p": 1, "the rest": 97}, "shares_of_the_highest_filled_state_percent": {"O 2p": 99, "the rest": 1}, "shares_of_the_lowest_empty_state_percent": {"O 2p": 1, "the rest": 99}}, "structure": {"cell": {"a": 6.108, "b": 6.143, "c": 8.039, "alpha": 97.05, "beta": 101.93, "gamma": 103.85}, "sites": [["Rb", "1a", 0, 0, 0], ["Rb", "1b", 0, 0, 0.5], ["Al", "2i", 0.3695, 0.6753, 0.2345], ["P", "2i", 0.1887, 0.4772, 0.8153], ["P", "2i", 0.4902, 0.2321, 0.3321], ["O", "2i", 0.0654, 0.6477, 0.2608], ["O", "2i", 0.2414, 0.6203, 0.9919], ["O", "2i", 0.2498, 0.6518, 0.685], ["O", "2i", 0.3301, 0.3057, 0.8009], ["O", "2i", 0.3312, 0.3622, 0.2433], ["O", "2i", 0.4184, 0.9897, 0.2345], ["O", "2i", 0.4961, 0.7515, 0.4778]], "relaxed_in": "r²SCAN", "starting_structure": "a guess, made by putting other elements into another crystal's structure, and relaxing or resizing it with learned potentials"}, "ground_state": {"method": "r²SCAN", "program": "our DFT code", "energy_above_hull_meV_per_atom": 0, "magnetic_order": "none"}, "notes_on_the_results": {"notes": ["The highest energy at which Rb 4p holds most of the states is −8.17 eV, with no empty range between that and the next filled states.", "The rest of the states lies in shells that aren't named, such as most elements' outer s, or in no orbital, as between the atoms. At the conduction-band bottom it is so large that the named shells are a poor description. Most metals' empty p shells aren't projected on, so their neighbours' counts and shares take in part of that weight."]}, "run_times": {"this_property": ["Our DFT code, r²SCAN single point with density of states (22 atoms, 100 k-points, 700-point k-mesh for the density of states): 2.0 min on 16 vCPUs (Intel Xeon)."]}}